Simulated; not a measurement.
{"formula": "Sc4AgP", "space_group": "F-43m", "property": "plasma frequency and Fermi velocity", "method": {"name": "r²SCAN", "program": "The DFT code and BoltzTraP2 26.3.1", "known_error": "In our tests on 28 metals, its plasma frequencies missed the measured ones by 13% in the median and were mostly too high, most of all in the magnets Fe and FeSn, at 1.7 and 2.6 times the measured."}, "notes": ["BoltzTraP2 interpolated the bands from 120 irreducible k-points. The sums over the Fermi surface are at 300 K, without spin–orbit coupling. The plasma frequency is Drude's, unscreened. All electrons are taken to have one mean free path λ, which isn't calculated. Correlations that make electrons heavier are left out.", "These are the figures of the magnetic order that is given, and can change much with that order."], "caution": "The crystal's structure or ground state is in some doubt; see the notes after the results.", "values": {"plasma_frequency_eV": 1.17, "rms_fermi_velocity_1e5_m_per_s": 1.18, "resistivity_times_mean_free_path_1e-16_ohm_m2": 47.5, "spin_polarisation_of_current_percent": -6}, "structure": {"cell": {"a": 12.515}, "sites": [["Sc", "16e", 0.109, 0.109, 0.109], ["Sc", "24f", 0.3151, 0, 0], ["Sc", "24g", 0.5624, 0.25, 0.25], ["Ag", "16e", 0.3346, 0.3346, 0.3346], ["P", "16e", 0.8952, 0.8952, 0.8952]], "relaxed_in": "r²SCAN", "starting_structure": "a guess, made by putting other elements into another crystal's structure, and relaxing or resizing it with learned potentials"}, "ground_state": {"method": "r²SCAN", "program": "dft", "energy_above_hull_meV_per_atom": 22, "magnetic_order": "ferromagnetic", "kind_of_order_is_decided_in_this_method": false}, "notes_on_the_results": {"notes": ["The mean plasma frequency is 0.81 eV for the majority spin and 0.85 eV for the minority spin, which add in squares. In these sums the two spins have 0.40 and 0.37 states per eV and atom, with root-mean-square velocities of 1.12 and 1.24 × 10⁵ m/s. With one relaxation time, the current's spin polarisation is 6%, in favour of the minority spin.", "The remaining notes are on the crystal's structure and ground state.", "The magnetic order is undecided, since the lowest states are too close to rank with confidence. DFT often gives a metal weak moments that the real one lacks, so this one's may not be real."]}, "run_times": {"this_property": ["r²SCAN single point with band energies, 7 runs (24 atoms, 6×6×6 k-mesh, spin-polarised): from 59 s (bands at 56 k-points) to 8.1 min (bands at 320 k-points) on 16 vCPUs, summing to 24 min.", "BoltzTraP2, band interpolation and Boltzmann transport, 4 runs (24 atoms, 23 bands): from 5 s (22 irreducible k-points) to 8 s (120 irreducible k-points) on 4 vCPUs, summing to 26 s.", "Together these used 6.4 vCPU-hours."]}}